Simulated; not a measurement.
{"formula": "AcCuSeS", "space_group": "P2_1/c", "property": "orbital make-up of the electronic states", "method": {"name": "r²SCAN, with Löwdin's projections of the states", "program": "our DFT code", "known_error": "In our tests on 61 crystals, our DFT code and VASP agreed within 0.05 eV on a centre and 1 point on a share nine times in ten, but another choice of orbitals often changes a share by 10 to 60% of itself, and typically moves a centre by 0.1 eV, or by 0.3 for an early metal's d and 0.7 for a metal's p."}, "notes": ["Our DFT code projects the states on free atoms' orbitals, made orthogonal by Löwdin's method, and our own script averages over energy, so counts and shares are approximate.", "A shell's centre is the mean energy of the middle 80% of its filled states, over all its element's atoms, and its marks are the means around their 10% and 90% points. Its count includes its share of the bonds, so a formally empty shell has one too.", "Energies are from the valence-band top, and states are counted down to −12 eV, or −17 for Ac 6d, Se 4p and S 3p. A shell may have gaps between its marks, so its centre is a mean and needn't be a level. Weight in a distant band can pull a mark far out, and the centre too.", "The shares of the highest filled and the lowest empty state are means over any states that are degenerate with them. Those within 0.3 eV can differ, since a flatter band nearby can outweigh that state.", "The rest of the states lies in shells that aren't named, such as most elements' outer s, or in no orbital, as between the atoms. At the lowest empty state it is so large that the named shells are a poor description. Most metals' empty p shells aren't projected on, so their neighbours' counts and shares take in part of that weight.", "The d shell of Ac is wide enough to take in part of the neighbours' states, so its weight in the filled states can be too high.", "The f shell of Ac is empty in the free atom, so its count is mixed in from other states, and its weight in the filled states depends much on the projection.", "r²SCAN puts the empty f levels of Ac too low, so their share of the lowest empty states can be too high.", "These states are calculated without spin–orbit coupling, which would split Se 4p.", "The remaining notes are on the crystal's structure and ground state.", "r²SCAN puts Cu's and Ag's filled d levels too high, so such a compound's gap is typically 0.6 to 1.1 eV too narrow, and can close."], "structure": {"cell": {"a": 6.681, "b": 7.726, "c": 7.308, "beta": 96.75}, "sites": [["Cu", "4e", 0.0676, 0.1628, 0.0441], ["Ac", "4e", 0.3274, 0.5459, 0.2088], ["Se", "4e", 0.1019, 0.6112, 0.7734], ["S", "4e", 0.3992, 0.2255, 1.0002]], "relaxed_in": "r²SCAN", "starting_structure": "a guess, made by putting other elements into another crystal's structure, and relaxing or resizing it with learned potentials"}, "values": {"filled_shells": {"Cu 3d": {"electrons_per_atom": 9.8, "centre_eV": -1.88, "lower_mark_eV": -3.4, "upper_mark_eV": -0.8}, "Ac 6d": {"electrons_per_atom": 1.9, "centre_eV": null, "lower_mark_eV": null, "upper_mark_eV": -1.2}, "Ac 5f": {"electrons_per_atom": 0.5, "centre_eV": -2.56, "lower_mark_eV": -4.7, "upper_mark_eV": -0.7}, "Se 4p": {"electrons_per_atom": 4.7, "centre_eV": -3.0, "lower_mark_eV": -4.9, "upper_mark_eV": -0.7}, "S 3p": {"electrons_per_atom": 4.7, "centre_eV": -3.02, "lower_mark_eV": -4.6, "upper_mark_eV": -1.2}}, "shares_within_0.3_eV_of_the_valence_band_top_percent": {"Se 4p": 40, "Cu 3d": 39, "S 3p": 13, "Ac 5f": 4, "Ac 6d": 3, "the rest": 3}, "shares_within_0.3_eV_of_the_conduction_band_bottom_percent": {"Ac 6d": 46, "Se 4p": 9, "Cu 3d": 5, "Ac 5f": 3, "S 3p": 2, "the rest": 36}, "shares_of_the_highest_filled_state_percent": {"Se 4p": 41, "Cu 3d": 34, "S 3p": 20, "Ac 5f": 2, "Ac 6d": 1, "the rest": 2}, "shares_of_the_lowest_empty_state_percent": {"Ac 6d": 43, "Se 4p": 7, "Cu 3d": 6, "Ac 5f": 2, "the rest": 43}}, "ground_state": {"method": "r²SCAN", "program": "our DFT code", "energy_above_hull_meV_per_atom": 0, "magnetic_order": "none"}, "notes_on_the_results": {"notes": ["Part of Ac 6d lies far down, among the s bands, which pull its lower mark down to −13.0 eV, and can pull its centre too, which comes out at −4.52 eV, so neither is given as a value."]}, "run_times": {"this_property": ["Our DFT code, r²SCAN single point with density of states (16 atoms, 4×4×4 k-mesh, 504-point k-mesh for the density of states): 2.2 min on 16 vCPUs (Intel Xeon)."]}}